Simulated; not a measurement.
{"series": "Paramagnetic Fe on a site of a group-IV crystal, at the charge +1, with S = 1/2", "what_changes": "the host or the site, and with them perhaps the atom that holds the spin", "about": "These values are gathered from the members' own records, and the series may have further members that aren't given here. A pair of members is compared in the methods that have both. The methods disagree on it if two put it in opposite orders, each by more than any stated margin, and it's otherwise too close to tell if one is within that margin. Signs are counted likewise. A percentage is null where the mean size is within the margin. Agreement between methods doesn't show that they're right.", "quantities": [{"quantity": "the isotropic hyperfine coupling of ⁵⁷Fe, in MHz", "methods_and_checks": ["These are calculated by DFT in VASP, in HSE06, a dielectric-dependent PBE0, r²SCAN and PBEsol, all at HSE06's static structure, with no spin–orbit coupling. Even in the hybrids, a small isotropic part can be off by tens of per cent or more for that reason, as each record's tests on radicals show. Each cell has one k-point. For the same spin density a coupling goes as 1/S. Against measured couplings, HSE06's median error in size was 7% for nuclei other than transition-metal guests' own, which passed our check, and 39% for those, which missed it: d³ and d⁵ ions were too small, and the d⁷ and d⁸ ions of Co, Ni and Cu too large."], "members": [{"member": "Fe_C(+1) in diamond", "HSE06": -0.1, "DD-PBE0": -1.86}, {"member": "Fe_Si(+1) in 3C-SiC", "note": "another state is close; has opposed spins; its own record has a further note", "HSE06": -6.11, "DD-PBE0": -8.32}]}, {"quantity": "the net spin in the space that is nearer to the guest than to any other atom, in electrons", "methods_and_checks": ["These are calculated by DFT in VASP, in HSE06, a dielectric-dependent PBE0, r²SCAN and PBEsol, all at HSE06's static structure, with no spin–orbit coupling. Even in the hybrids, a small isotropic part can be off by tens of per cent or more for that reason, as each record's tests on radicals show. Each cell has one k-point. For the same spin density a coupling goes as 1/S. Against measured couplings, HSE06's median error in size was 7% for nuclei other than transition-metal guests' own, which passed our check, and 39% for those, which missed it: d³ and d⁵ ions were too small, and the d⁷ and d⁸ ions of Co, Ni and Cu too large."], "members": [{"member": "Fe_C(+1) in diamond", "HSE06": 1.228, "DD-PBE0": 1.137, "r²SCAN": 1.076, "PBEsol": 0.716}, {"member": "Fe_Si(+1) in 3C-SiC", "note": "another state is close; has opposed spins; its own record has a further note", "HSE06": 1.736, "DD-PBE0": 1.339, "r²SCAN": 1.206, "PBEsol": 0.93}], "agreement": {"margin": 0.02, "all methods": {"on_each_member's_sign": {"agree": 2, "disagree": 0}, "on_each_pair's_order": {"agree": 1, "disagree": 0}}, "DD-PBE0 against HSE06": {"on_each_member's_sign": {"agree": 2, "disagree": 0}, "on_each_pair's_order": {"agree": 1, "disagree": 0}, "mean_difference": -0.244, "mean_absolute_difference_as_percent_of_the_mean_size": 16.5, "mean_absolute_difference_in_changes_between_members_as_percent_of_their_mean_size": 60.2}, "r²SCAN against HSE06": {"on_each_member's_sign": {"agree": 2, "disagree": 0}, "on_each_pair's_order": {"agree": 1, "disagree": 0}, "mean_difference": -0.341, "mean_absolute_difference_as_percent_of_the_mean_size": 23.0, "mean_absolute_difference_in_changes_between_members_as_percent_of_their_mean_size": 74.4}, "PBEsol against HSE06": {"on_each_member's_sign": {"agree": 2, "disagree": 0}, "on_each_pair's_order": {"agree": 1, "disagree": 0}, "mean_difference": -0.659, "mean_absolute_difference_as_percent_of_the_mean_size": 44.5, "mean_absolute_difference_in_changes_between_members_as_percent_of_their_mean_size": 57.9}}}]}